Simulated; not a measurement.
{"series": "Adsorption of oxidants on bare monoclinic ZrO₂(-111)", "what_changes": "the oxidant", "about": "These values are gathered from the members' own records, and the series may have further members that aren't given here. A pair of members is compared in the methods that have both. The methods disagree on it if two put it in opposite orders, each by more than any stated margin, and it's otherwise too close to tell if one is within that margin. Signs are counted likewise. A percentage is null where the mean size is within the margin. Agreement between methods doesn't show that they're right.", "quantities": [{"quantity": "adsorption energy, in eV", "methods_and_checks": ["Plane-wave PAW DFT, with one adsorbate in a periodic slab's cell. A learned potential proposed the poses, r²SCAN+rVV10 relaxed the best, and the other functionals took its lowest structure, which they relaxed again on metals and left as it was elsewhere, so another form may be lower in them. Each value is for the lowest structure found in which the adsorbate stays whole, counted from the clean slab and the free adsorbate, and is negative for binding. A member that reacted in every start, or in effect in its lowest structure, is missing. Reactions weren't searched for and no barrier was calculated, so a member with no remark on a lower product may be only metastable too. Members can also differ in their cell, as each one's coverage shows, and unlike surfaces in their slab's thickness and in how fully they're ended."], "members": [{"member": "H2O", "note": "0.8 per nm²; O bonded to the surface's Zr at 2.26 Å, hydrogen-bonded; the search also met a lower product of a reaction, at -1.52 eV in r²SCAN+rVV10", "r²SCAN+rVV10": -1.34, "rev-vdW-DF2": -1.18, "RPBE-D3": -1.02, "HSE06-D3": -1.27, "ωB97M-V": -1.31}, {"member": "H2O2", "note": "0.8 per nm²; O bonded to the surface's Zr at 2.28 Å, hydrogen-bonded; the search also met a lower product of a reaction, at -2.20 eV in r²SCAN+rVV10", "r²SCAN+rVV10": -1.5, "rev-vdW-DF2": -1.33, "RPBE-D3": -1.12, "HSE06-D3": -1.41, "ωB97M-V": -1.41}, {"member": "O2", "note": "0.8 per nm²; O bonded to the surface's Zr at 2.63 Å; its class is unchecked against measurements", "r²SCAN+rVV10": -0.28, "rev-vdW-DF2": -0.2, "RPBE-D3": -0.09, "HSE06-D3": -0.19, "ωB97M-V": -0.25}, {"member": "O3", "note": "0.8 per nm²; O bonded to the surface's Zr at 2.25 Å", "r²SCAN+rVV10": -1.21, "rev-vdW-DF2": -0.87, "RPBE-D3": -0.24, "HSE06-D3": -1.01, "ωB97M-V": -1.41}, {"member": "N2O", "note": "0.8 per nm²; O bonded to the surface's Zr at 2.54 Å", "r²SCAN+rVV10": -0.54, "rev-vdW-DF2": -0.41, "RPBE-D3": -0.3, "HSE06-D3": -0.51, "ωB97M-V": -0.61}, {"member": "CO2", "note": "0.8 per nm²; O bonded to the surface's Zr at 2.22 Å", "r²SCAN+rVV10": -1.39, "rev-vdW-DF2": -1.07, "RPBE-D3": -0.51, "HSE06-D3": -1.4, "ωB97M-V": -1.47}], "agreement": {"margin": 0.05, "all methods": {"on_each_member's_sign": {"agree": 6, "disagree": 0}, "on_each_pair's_order": {"agree": 10, "disagree": 4, "too_close_to_tell": 1}}, "rev-vdW-DF2 against r²SCAN+rVV10": {"on_each_member's_sign": {"agree": 6, "disagree": 0}, "on_each_pair's_order": {"agree": 14, "disagree": 0, "too_close_to_tell": 1}, "mean_difference": 0.2, "mean_absolute_difference_as_percent_of_the_mean_size": 19.2, "mean_absolute_difference_in_changes_between_members_as_percent_of_their_mean_size": 21.4}, "RPBE-D3 against r²SCAN+rVV10": {"on_each_member's_sign": {"agree": 6, "disagree": 0}, "on_each_pair's_order": {"agree": 13, "disagree": 1, "too_close_to_tell": 1}, "mean_difference": 0.497, "mean_absolute_difference_as_percent_of_the_mean_size": 47.6, "mean_absolute_difference_in_changes_between_members_as_percent_of_their_mean_size": 67.0}, "HSE06-D3 against r²SCAN+rVV10": {"on_each_member's_sign": {"agree": 6, "disagree": 0}, "on_each_pair's_order": {"agree": 13, "disagree": 0, "too_close_to_tell": 2}, "mean_difference": 0.0783, "mean_absolute_difference_as_percent_of_the_mean_size": 7.8, "mean_absolute_difference_in_changes_between_members_as_percent_of_their_mean_size": 14.2}, "ωB97M-V against r²SCAN+rVV10": {"on_each_member's_sign": {"agree": 6, "disagree": 0}, "on_each_pair's_order": {"agree": 11, "disagree": 2, "too_close_to_tell": 2}, "mean_difference": -0.0333, "mean_absolute_difference_as_percent_of_the_mean_size": 8.0, "mean_absolute_difference_in_changes_between_members_as_percent_of_their_mean_size": 21.4}}}]}